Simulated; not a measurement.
{"material": "Fm-3m CaSe(100) on P6₃/mmc InGaO₃(11-20)", "family": "junctions of semiconductors and insulators", "design": {"substrate": "InGaO3", "film": "CaSe", "fit": 1}, "method": "One abrupt interface between two stoichiometric slabs in vacuum, at 0 K, with the film strained to the substrate. Indices are on the axes of each space group's standard setting. Each crystal was relaxed beforehand in r²SCAN+rVV10 in VASP. The learned potential PET-MAD ranked its faces and endings, and with D3 chose the arrangement, and but for magnetic metals and some other magnets set the film's thinning and inner displacements and each slab's far face, which DFT holds as they are. r²SCAN+rVV10 in our DFT code (PAW, 480 eV, dipole correction) relaxed up to 6 Å on each side of the interface, and the same atoms of each slab alone, for up to three pairs of endings. The values are those of the pair with the highest work of separation less the cost of its two cuts, which is the potential's less what the bare slabs gain in DFT. Band edges are those of the unstrained bulk crystals in HSE06, plus any spin–orbit shift from r²SCAN in VASP, lined up by the atoms' potentials in each slab's middle, and followed to the interface along any field there.", "check_against_measurements": {"summary": "The valence offsets were compared with published measurements on 103 pairs, whatever face was measured, and the conduction offsets on 40, many of them derived from measured gaps. They were 0.91 and 0.93 eV off (root mean square). Half of the valence offsets were within 0.38 eV, but 19 missed by over 1 eV, and the worst by 3.9 eV. Sorted afterwards, those with a face that is said to be made neutral by a partly filled plane, or with a warning of a field, did no better than predicting no change, and those with a gap of over 6 eV were about 1.2 eV off. The work and the dipole are unchecked. About a fifth of the library was added after this comparison: most of its magnets, ordered alloys and semimetals, every crystal of over 24 atoms, and those with Pr, Nd or a noble gas.", "properties": {"valence offset": {"bar": "missed, with a mean error in a change of 0.92 eV, against a bar of 0.35 and 1.76 for predicting no change", "least_change_taken_as_resolved": "0.95 eV"}, "conduction offset": {"bar": "missed, with a mean error in a change of 0.70 eV, against a bar of 0.35 and 1.42 for predicting no change", "least_change_taken_as_resolved": "0.95 eV"}}}, "known_limit": "Our DFT code often warns that a k-mesh, which is shifted off Γ, lacks the crystal's symmetry. For 107 bulk crystals with that warning, the HSE06 gaps were within 0.1 eV of VASP's. Its effect on the slabs is untested.", "warnings": ["Nothing tests how far the two crystals would react in time, or whether this interface could be grown. Other faces, endings or oxygen contents can give very different values."], "substrate": {"formula": "InGaO3", "space_group": "P6_3/mmc", "lattice_lengths_A": [3.322, 3.322, 12.027], "face": "(11-20)", "cells_in_the_ending": 1, "outer_planes_before_relaxing": "In₂Ga₂O₆, In₂Ga₂O₆ at 1.7 Å", "on_the_relaxed_bare_face": "each element's outermost atom lies at a depth of 0.0 Å for O, 0.2 Å for In and 0.3 Å for Ga", "hse06_gap_eV": 3.3, "r2scan_rvv10_gap_without_spin_orbit_coupling_eV": 2.19, "spin_orbit_coupling_included": true, "bare_ionisation_energy_eV": 7.21, "bare_electron_affinity_eV": 3.92}, "film": {"formula": "CaSe", "space_group": "Fm-3m", "lattice_lengths_A": [5.92, 5.92, 5.92], "face": "(100)", "cells_in_the_ending": 1, "outer_planes_before_relaxing": "CaSe, CaSe at 3.0 Å", "on_the_relaxed_bare_face": "each element's outermost atom lies at a depth of 0.0 Å for Se and 0.1 Å for Ca", "note": "The lattice lengths are the unstrained crystal's, and the bare levels the strained film's.", "hse06_gap_eV": 2.85, "r2scan_rvv10_gap_without_spin_orbit_coupling_eV": 2.46, "spin_orbit_coupling_included": true, "bare_ionisation_energy_eV": 5.0, "bare_electron_affinity_eV": 2.16}, "fit": "4 cells of CaSe(100) on 1 of InGaO₃(11-20), with [001] along [1-100], in 69.2 Å² and 166 atoms; the film is strained by +1.6% and −2.8% in the plane and +0.5% along its normal", "values": {"valence_offset_eV": 1.89, "conduction_offset_eV": 1.44, "work_of_separation_J_per_m2": 1.73, "shortest_distance_across_A": 2.3, "interface_dipole_eV": -0.32, "alignment": "staggered (type II), with the lower conduction edge in InGaO₃ and the higher valence edge in CaSe"}, "standard_errors": {}, "definitions": {"valence_offset_eV": "The film's valence edge less the substrate's.", "conduction_offset_eV": "The film's conduction edge less the substrate's.", "work_of_separation_J_per_m2": "The energy to part the interface into two relaxed slabs, with the film still strained.", "shortest_distance_across_A": "The shortest distance between an atom of the substrate and one of the film.", "interface_dipole_eV": "How far joining raises the film's levels against the substrate's, from where a common vacuum level puts them."}, "search": ["the learned potential PET-MAD, with D3's dispersion, relaxed 32 placings, and has a work of separation of 1.76 J/m² for this one", "InGaO₃ ends, before relaxing and in one cell of its face, in In₂Ga₂O₆, In₂Ga₂O₆ at 1.7 Å", "CaSe ends, before relaxing and in one cell of its face, in CaSe, CaSe at 3.0 Å"], "other_endings": [], "bonding": "shortest distance across 2.30 Å (Ca–O, the film's atom first); contacts within 1.17 times their covalent radii and 0.7 Å of both atoms' shortest: Ca–O 8.7 per nm² at 2.30–2.38 Å, Se–Ga 2.9 per nm² at 2.55 Å, Se–In 2.9 per nm² at 2.60 Å", "structure": {"cell_A": [[5.753, 0.0, 0.0], [0.0, 12.027, 0.0], [0.0, 0.0, 50.4]], "symbols": "In In Ga Ga O O O O O O In In Ga Ga O O O O O O In In Ga Ga O O O O O O In In Ga Ga O O O O O O In In Ga Ga O O O O O O In In Ga Ga O O O O O O In In Ga Ga O O O O O O In In Ga Ga O O O O O O In In Ga Ga O O O O O O In In Ga Ga O O O O O O In In Ga Ga O O O O O O Ca Se Ca Se Ca Se Ca Se Ca Se Ca Se Ca Se Ca Se Ca Se Ca Se Ca Se Ca Se Ca Se Ca Se Ca Se Ca Se Ca Se Ca Se Ca Se Ca Se Ca Se Ca Se Ca Se Ca Se Ca Se Ca Se Ca Se Ca Se", "substrate_atoms": 110, "positions_from_the_learned_potential_A": [[5.73, 11.67, 6.98], [0.03, 5.65, 6.98], [4.19, 2.96, 7.05], [1.57, 8.97, 7.05], [0.24, 3.33, 6.88], [5.51, 9.35, 6.88], [4.14, 1.07, 6.82], [1.91, 10.85, 6.78], [1.61, 7.08, 6.82], [3.85, 4.84, 6.77], [2.87, 0.06, 8.4], [2.88, 6.08, 8.4], [1.09, 2.98, 8.51], [4.67, 9.0, 8.51], [2.98, 2.9, 8.52], [2.77, 8.91, 8.52], [0.97, 1.01, 8.42], [4.65, 10.97, 8.68], [4.79, 7.02, 8.42], [1.11, 4.96, 8.68], [5.74, 0.05, 10.19], [0.01, 6.07, 10.19], [3.88, 3.02, 10.2], [1.87, 9.03, 10.2], [0.05, 2.94, 10.14], [5.7, 8.95, 10.14], [3.82, 1.06, 10.19], [1.88, 10.99, 10.14], [1.93, 7.07, 10.19], [3.88, 4.97, 10.14], [2.88, 0.0, 11.83], [2.88, 6.01, 11.83], [0.96, 3.01, 11.83], [4.79, 9.02, 11.83], [2.88, 3.01, 11.83], [2.88, 9.02, 11.83], [0.96, 1.05, 11.83], [4.79, 10.98, 11.83], [4.79, 7.07, 11.83], [0.96, 4.96, 11.83], [5.75, 0.0, 13.49], [5.75, 6.01, 13.49], [3.84, 3.01, 13.49], [1.92, 9.02, 13.49], [5.75, 3.01, 13.49], [5.75, 9.02, 13.49], [3.84, 1.05, 13.49], [1.92, 10.98, 13.49], [1.92, 7.07, 13.49], [3.84, 4.96, 13.49], [2.88, 0.0, 15.15], [2.88, 6.01, 15.15], [0.96, 3.01, 15.15], [4.79, 9.02, 15.15], [2.88, 3.01, 15.15], [2.88, 9.02, 15.15], [0.96, 1.05, 15.15], [4.79, 10.98, 15.15], [4.79, 7.07, 15.15], [0.96, 4.96, 15.15], [5.75, 0.0, 16.81], [5.75, 6.01, 16.81], [3.84, 3.01, 16.81], [1.92, 9.02, 16.81], [5.75, 3.01, 16.81], [5.75, 9.02, 16.81], [3.84, 1.05, 16.81], [1.92, 10.98, 16.81], [1.92, 7.07, 16.81], [3.84, 4.96, 16.81], [2.88, 0.0, 18.47], [2.88, 6.01, 18.47], [0.96, 3.01, 18.47], [4.79, 9.02, 18.47], [2.88, 3.01, 18.47], [2.88, 9.02, 18.47], [0.96, 1.05, 18.47], [4.79, 10.98, 18.47], [4.79, 7.07, 18.47], [0.96, 4.96, 18.47], [0.0, 12.02, 20.1], [5.75, 6.0, 20.1], [3.84, 3.0, 20.11], [1.91, 9.01, 20.11], [0.0, 3.03, 20.14], [5.75, 9.04, 20.14], [3.84, 1.04, 20.14], [1.91, 10.98, 20.12], [1.91, 7.05, 20.14], [3.84, 4.97, 20.12], [2.87, 11.99, 21.79], [2.88, 5.98, 21.79], [0.94, 3.02, 21.82], [4.81, 9.03, 21.82], [2.86, 3.05, 21.76], [2.89, 9.06, 21.76], [0.98, 1.06, 21.74], [4.81, 10.98, 21.81], [4.77, 7.08, 21.74], [0.94, 4.97, 21.81], [5.75, 0.11, 23.33], [0.01, 6.13, 23.34], [3.88, 3.02, 23.35], [1.87, 9.03, 23.35], [0.01, 2.91, 23.48], [5.74, 8.92, 23.48], [3.79, 1.04, 23.42], [1.87, 11.0, 23.43], [1.96, 7.05, 23.42], [3.89, 4.98, 23.43], [0.0, 9.05, 43.51], [2.88, 9.05, 43.63], [2.88, 9.05, 40.65], [0.0, 9.05, 40.61], [5.75, 9.05, 37.66], [2.87, 9.05, 37.66], [2.87, 9.05, 34.69], [5.75, 9.05, 34.69], [5.75, 9.05, 31.71], [2.87, 9.05, 31.71], [2.84, 9.05, 28.73], [5.71, 9.05, 28.76], [5.65, 9.05, 25.76], [2.82, 9.04, 25.74], [0.0, 3.04, 43.51], [2.88, 3.04, 43.63], [2.88, 3.04, 40.65], [0.0, 3.03, 40.61], [5.75, 3.03, 37.66], [2.87, 3.03, 37.66], [2.87, 3.03, 34.69], [5.75, 3.03, 34.69], [5.75, 3.03, 31.71], [2.87, 3.03, 31.71], [2.91, 3.03, 28.73], [0.04, 3.04, 28.76], [0.1, 3.04, 25.76], [2.93, 3.02, 25.74], [2.88, 0.03, 43.51], [0.0, 0.03, 43.63], [0.0, 0.03, 40.65], [2.88, 0.03, 40.61], [2.87, 0.03, 37.66], [5.75, 0.03, 37.66], [5.75, 0.03, 34.69], [2.87, 0.03, 34.69], [2.87, 0.03, 31.71], [5.75, 0.03, 31.71], [5.75, 0.03, 28.81], [2.87, 0.02, 28.74], [2.86, 0.01, 25.32], [5.74, 0.02, 25.93], [2.88, 6.04, 43.51], [0.0, 6.04, 43.63], [0.0, 6.05, 40.65], [2.88, 6.04, 40.61], [2.87, 6.04, 37.66], [5.75, 6.04, 37.66], [5.75, 6.04, 34.69], [2.87, 6.04, 34.69], [2.87, 6.04, 31.71], [5.75, 6.04, 31.71], [0.0, 6.04, 28.81], [2.88, 6.04, 28.74], [2.89, 6.02, 25.32], [0.01, 6.04, 25.94]], "relaxed_positions_A": [[5.73, 11.67, 6.98], [0.03, 5.65, 6.98], [4.19, 2.96, 7.05], [1.57, 8.97, 7.05], [0.24, 3.33, 6.88], [5.51, 9.35, 6.88], [4.14, 1.07, 6.82], [1.91, 10.85, 6.78], [1.61, 7.08, 6.82], [3.85, 4.84, 6.77], [2.87, 0.06, 8.4], [2.88, 6.08, 8.4], [1.09, 2.98, 8.51], [4.67, 9.0, 8.51], [2.98, 2.9, 8.52], [2.77, 8.91, 8.52], [0.97, 1.01, 8.42], [4.65, 10.97, 8.68], [4.79, 7.02, 8.42], [1.11, 4.96, 8.68], [5.74, 0.05, 10.19], [0.01, 6.07, 10.19], [3.88, 3.02, 10.2], [1.87, 9.03, 10.2], [0.05, 2.94, 10.14], [5.7, 8.95, 10.14], [3.82, 1.06, 10.19], [1.88, 10.99, 10.14], [1.93, 7.07, 10.19], [3.88, 4.97, 10.14], [2.88, 0.0, 11.83], [2.88, 6.01, 11.83], [0.96, 3.01, 11.83], [4.79, 9.02, 11.83], [2.88, 3.01, 11.83], [2.88, 9.02, 11.83], [0.96, 1.05, 11.83], [4.79, 10.98, 11.83], [4.79, 7.07, 11.83], [0.96, 4.96, 11.83], [5.75, 0.0, 13.49], [5.75, 6.01, 13.49], [3.84, 3.01, 13.49], [1.92, 9.02, 13.49], [5.75, 3.01, 13.49], [5.75, 9.02, 13.49], [3.84, 1.05, 13.49], [1.92, 10.98, 13.49], [1.92, 7.07, 13.49], [3.84, 4.96, 13.49], [2.88, 0.0, 15.15], [2.88, 6.01, 15.15], [0.96, 3.01, 15.15], [4.79, 9.02, 15.15], [2.88, 3.01, 15.15], [2.88, 9.02, 15.15], [0.96, 1.05, 15.15], [4.79, 10.98, 15.15], [4.79, 7.07, 15.15], [0.96, 4.96, 15.15], [5.75, 0.0, 16.81], [5.75, 6.01, 16.81], [3.84, 3.01, 16.81], [1.92, 9.02, 16.81], [5.75, 3.01, 16.81], [5.75, 9.02, 16.81], [3.84, 1.05, 16.81], [1.92, 10.98, 16.81], [1.92, 7.07, 16.81], [3.84, 4.96, 16.81], [2.88, 0.0, 18.47], [2.88, 6.01, 18.47], [0.96, 3.01, 18.47], [4.79, 9.02, 18.47], [2.88, 3.01, 18.47], [2.88, 9.02, 18.47], [0.96, 1.05, 18.47], [4.79, 10.98, 18.47], [4.79, 7.07, 18.47], [0.96, 4.96, 18.47], [0.0, 12.01, 20.11], [5.75, 6.0, 20.11], [3.84, 3.0, 20.12], [1.91, 9.01, 20.12], [0.0, 3.03, 20.13], [5.75, 9.04, 20.13], [3.84, 1.04, 20.14], [1.92, 10.97, 20.11], [1.91, 7.05, 20.14], [3.84, 4.96, 20.11], [2.87, 11.97, 21.79], [2.88, 5.96, 21.79], [0.94, 3.02, 21.82], [4.81, 9.03, 21.82], [2.86, 3.06, 21.76], [2.89, 9.08, 21.76], [0.99, 1.07, 21.72], [4.83, 10.98, 21.83], [4.76, 7.08, 21.72], [0.92, 4.97, 21.83], [5.75, 0.16, 23.34], [0.01, 6.18, 23.34], [3.87, 3.02, 23.36], [1.88, 9.03, 23.36], [0.01, 2.86, 23.48], [5.74, 8.88, 23.48], [3.77, 1.04, 23.42], [1.85, 10.99, 23.43], [1.99, 7.06, 23.42], [3.9, 4.98, 23.43], [0.0, 9.05, 43.51], [2.88, 9.05, 43.62], [2.88, 9.05, 40.64], [0.0, 9.05, 40.6], [5.75, 9.05, 37.66], [2.88, 9.05, 37.66], [2.88, 9.05, 34.69], [5.75, 9.05, 34.69], [5.75, 9.05, 31.71], [2.88, 9.05, 31.71], [2.84, 9.05, 28.74], [5.72, 9.05, 28.74], [5.65, 9.05, 25.77], [2.82, 9.04, 25.74], [0.0, 3.04, 43.51], [2.88, 3.04, 43.62], [2.88, 3.04, 40.64], [0.0, 3.04, 40.6], [5.75, 3.04, 37.66], [2.88, 3.04, 37.66], [2.88, 3.04, 34.69], [5.75, 3.04, 34.69], [5.75, 3.04, 31.71], [2.88, 3.04, 31.71], [2.91, 3.03, 28.74], [0.03, 3.04, 28.74], [0.1, 3.03, 25.77], [2.94, 3.02, 25.74], [2.88, 0.03, 43.51], [0.0, 0.03, 43.62], [0.0, 0.03, 40.64], [2.88, 0.03, 40.6], [2.88, 0.03, 37.66], [5.75, 0.03, 37.66], [5.75, 0.03, 34.69], [2.88, 0.03, 34.69], [2.88, 0.03, 31.71], [5.75, 0.03, 31.71], [5.75, 0.03, 28.82], [2.87, 0.03, 28.71], [2.85, 0.0, 25.33], [5.73, 0.02, 25.93], [2.88, 6.04, 43.51], [0.0, 6.04, 43.62], [0.0, 6.05, 40.64], [2.88, 6.04, 40.6], [2.88, 6.04, 37.66], [5.75, 6.04, 37.66], [5.75, 6.04, 34.69], [2.88, 6.04, 34.69], [2.88, 6.04, 31.71], [5.75, 6.04, 31.71], [0.0, 6.05, 28.82], [2.88, 6.04, 28.71], [2.9, 6.02, 25.33], [0.02, 6.04, 25.93]], "largest_force_eV_per_A": 0.055}, "run_times": ["structure search with the learned potential PET-MAD and D3 (166 atoms): 381 s on 16 vCPUs (AMD EPYC).", "r²SCAN+rVV10 potentials and edges of a bulk crystal in our DFT code, 2 runs (2 to 10 atoms): 6 to 9 s each on 16 vCPUs (AMD EPYC).", "HSE06 band edges of a bulk crystal in our DFT code, 2 runs (2 to 10 atoms): 5 to 8 s each on 16 vCPUs (AMD EPYC).", "r²SCAN+rVV10 relaxation of a slab in our DFT code, 3 runs (56 to 166 atoms): 77 to 1,116 s each on 16 vCPUs (Intel Xeon).", "r²SCAN+rVV10 single point of a slab in our DFT code, 3 runs (56 to 166 atoms): 89 to 178 s each on 16 vCPUs (Intel Xeon)."]}